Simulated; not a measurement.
{"formula": "Rb4PoO5", "space_group": "P-1", "property": "orbital make-up of the electronic states", "method": {"name": "r²SCAN, with Löwdin's projections of the states", "program": "our DFT code", "known_error": "In our tests on 61 crystals, our DFT code and VASP agreed within 0.05 eV on a centre and 1 point on a share nine times in ten, but another choice of orbitals often changes a share by 10 to 60% of itself, and typically moves a centre by 0.1 eV, or by 0.3 for an early metal's d and 0.7 for a metal's p."}, "notes": ["Our DFT code projects the states on free atoms' orbitals, made orthogonal by Löwdin's method, and our own script averages over energy, so counts and shares are approximate.", "A shell's centre is the mean energy of the middle 80% of its filled states, over all its element's atoms, and its marks are the means around their 10% and 90% points. Its count includes its share of the bonds, so a formally empty shell has one too.", "What a shell has below the lowest energy that is counted, as in the 2s bands of N, O and F, is left out, so its count can be short.", "Energies are from the valence-band top, and states are counted down to −12 eV, or −17 for Rb 4p. A shell may have gaps between its marks, so its centre is a mean and needn't be a level. Weight in a distant band can pull a mark far out, and the centre too.", "The shares of the highest filled and the lowest empty state are means over any states that are degenerate with them. Those within 0.3 eV can differ, since a flatter band nearby can outweigh that state.", "These states are calculated without spin–orbit coupling, which would split Po 6p and Rb 4p.", "The remaining notes are on the crystal's structure and ground state.", "Nearly all the compounds of Po from which the hull is built are copies of like elements' compounds, so a missing competing phase is likelier than usual."], "caution": "Some of these results are doubtful; see the notes after them.", "values": {"filled_shells": {"Rb 4p": {"electrons_per_atom": 6.0, "centre_eV": -9.85, "lower_mark_eV": -10.6, "upper_mark_eV": -9.2}, "Po 6p": {"electrons_per_atom": 1.4, "centre_eV": -3.89, "lower_mark_eV": -4.5, "upper_mark_eV": -3.1}, "O 2p": {"electrons_per_atom": 5.1, "centre_eV": -1.24, "lower_mark_eV": -4.1, "upper_mark_eV": -0.2}}, "shares_within_0.3_eV_of_the_valence_band_top_percent": {"O 2p": 97, "the rest": 3}, "shares_within_0.3_eV_of_the_conduction_band_bottom_percent": {"O 2p": 55, "the rest": 45}, "shares_of_the_highest_filled_state_percent": {"O 2p": 97, "the rest": 3}, "shares_of_the_lowest_empty_state_percent": {"O 2p": 48, "the rest": 51}}, "structure": {"cell": {"a": 6.767, "b": 6.804, "c": 9.884, "alpha": 109.46, "beta": 99.59, "gamma": 104.59}, "sites": [["Rb", "1a", 0, 0, 0], ["Rb", "1f", 0.5, 0, 0.5], ["Rb", "2i", 0.0109, 0.6229, 0.211], ["Rb", "2i", 0.0236, 0.8076, 0.5971], ["Rb", "2i", 0.4985, 0.199, 0.904], ["Po", "2i", 0.496, 0.4088, 0.3107], ["O", "2i", 0.2984, 0.4155, 0.1335], ["O", "2i", 0.2968, 0.1016, 0.2705], ["O", "2i", 0.3033, 0.2874, 0.6524], ["O", "2i", 0.3077, 0.7297, 0.7931], ["O", "2i", 0.3289, 0.5608, 0.4674]], "relaxed_in": "r²SCAN", "starting_structure": "a guess, made by putting other elements into another crystal's structure, with its cell estimated from like compounds, by learned potentials and a fit to DFT's volumes"}, "ground_state": {"method": "r²SCAN", "program": "our DFT code", "energy_above_hull_meV_per_atom": 0, "magnetic_order": "none"}, "notes_on_the_results": {"notes": ["The highest energy at which Rb 4p holds most of the states is −8.78 eV, and the next band begins 4.25 eV above that.", "The rest of the states lies in shells that aren't named, such as most elements' outer s, or in no orbital, as between the atoms. At the conduction-band bottom it is so large that the named shells are a poor description. Most metals' empty p shells aren't projected on, so their neighbours' counts and shares take in part of that weight.", "The remaining notes are on the crystal's structure and ground state.", "Spin–orbit coupling narrows the gap in r²SCAN little, if at all. In our tests on such compounds of Pb, Bi or Po, that gap was typically 20 to 30% narrower than HSE06's, which may itself be too wide."]}, "run_times": {"this_property": ["Our DFT code, r²SCAN single point with density of states (20 atoms, 48 k-points, 567-point k-mesh for the density of states): 43 s on 16 vCPUs (AMD EPYC)."]}}